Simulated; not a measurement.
{"material": "Cmc2₁ SrBi₂Ta₂O₉(100) on Fm-3m SrO(100)", "family": "junctions of semiconductors and insulators", "design": {"substrate": "SrO", "film": "SrBi2Ta2O9", "fit": 1}, "method": "One abrupt interface between two stoichiometric slabs in vacuum, at 0 K, with the film strained to the substrate. Indices are on the axes of each space group's standard setting. Each crystal was relaxed beforehand in r²SCAN+rVV10 in VASP. The learned potential PET-MAD ranked its faces and endings, and with D3 chose the arrangement, and but for magnetic metals and some other magnets set the film's thinning and inner displacements and each slab's far face, which DFT holds as they are. r²SCAN+rVV10 in our DFT code (PAW, 480 eV, dipole correction) relaxed up to 6 Å on each side of the interface, and the same atoms of each slab alone, for up to three pairs of endings. The values are those of the pair with the highest work of separation less the cost of its two cuts, which is the potential's less what the bare slabs gain in DFT. Band edges are those of the unstrained bulk crystals in HSE06, plus any spin–orbit shift from r²SCAN in VASP, lined up by the atoms' potentials in each slab's middle, and followed to the interface along any field there.", "check_against_measurements": {"summary": "The valence offsets were compared with published measurements on 103 pairs, whatever face was measured, and the conduction offsets on 40, many of them derived from measured gaps. They were 0.91 and 0.93 eV off (root mean square). Half of the valence offsets were within 0.38 eV, but 19 missed by over 1 eV, and the worst by 3.9 eV. Sorted afterwards, those with a face that is said to be made neutral by a partly filled plane, or with a warning of a field, did no better than predicting no change, and those with a gap of over 6 eV were about 1.2 eV off. The work and the dipole are unchecked. About a fifth of the library was added after this comparison: most of its magnets, ordered alloys and semimetals, every crystal of over 24 atoms, and those with Pr, Nd or a noble gas.", "properties": {"valence offset": {"bar": "missed, with a mean error in a change of 0.92 eV, against a bar of 0.35 and 1.76 for predicting no change", "least_change_taken_as_resolved": "0.95 eV"}, "conduction offset": {"bar": "missed, with a mean error in a change of 0.70 eV, against a bar of 0.35 and 1.42 for predicting no change", "least_change_taken_as_resolved": "0.95 eV"}}}, "known_limit": "Our DFT code often warns that a k-mesh, which is shifted off Γ, lacks the crystal's symmetry. For 107 bulk crystals with that warning, the HSE06 gaps were within 0.1 eV of VASP's. Its effect on the slabs is untested.", "warnings": ["Only those faces of SrBi₂Ta₂O₉ that have small cells were tried, so it may have one of lower energy.", "Nothing tests how far the two crystals would react in time, or whether this interface could be grown. Other faces, endings or oxygen contents can give very different values."], "caution": "Some of these results are doubtful; see the notes after them.", "substrate": {"formula": "SrO", "space_group": "Fm-3m", "lattice_lengths_A": [5.149, 5.149, 5.149], "face": "(100)", "cells_in_the_ending": 1, "outer_planes_before_relaxing": "SrO, SrO at 2.6 Å", "on_the_relaxed_bare_face": "each element's outermost atom lies at a depth of 0.0 Å for Sr and 0.1 Å for O", "hse06_gap_eV": 4.77, "r2scan_rvv10_gap_without_spin_orbit_coupling_eV": 3.75, "spin_orbit_coupling_included": true, "bare_ionisation_energy_eV": 4.81, "bare_electron_affinity_eV": 0.04}, "film": {"formula": "SrBi2Ta2O9", "space_group": "Cmc2_1", "lattice_lengths_A": [24.755, 5.533, 5.518], "face": "(100)", "cells_in_the_ending": 1, "outer_planes_before_relaxing": "O₂, Bi₂ at 1.3 Å, O₂ at 2.3 Å (the cut goes through a plane of O₄, and leaves it partly filled, with O₂)", "on_the_relaxed_bare_face": "each element's outermost atom lies at a depth of 0.0 Å for O, 1.1 Å for Bi, 4.2 Å for Ta and 6.2 Å for Sr", "note": "The lattice lengths are the unstrained crystal's, and the bare levels the strained film's.", "hse06_gap_eV": 3.74, "r2scan_rvv10_gap_without_spin_orbit_coupling_eV": 2.9, "spin_orbit_coupling_included": true, "bare_ionisation_energy_eV": 8.71, "bare_electron_affinity_eV": 4.98}, "fit": "2 cells of SrBi₂Ta₂O₉(100) on 5 of SrO(100), with [011] along [01-3], in 66.3 Å² and 182 atoms; the film is strained by +4.3% and +4.0% in the plane and −2.9% along its normal", "values": {"valence_offset_eV": -0.44, "conduction_offset_eV": -1.48, "work_of_separation_J_per_m2": 1.04, "shortest_distance_across_A": 2.16, "interface_dipole_eV": 3.46, "alignment": "staggered (type II), with the lower conduction edge in SrBi₂Ta₂O₉ and the higher valence edge in SrO"}, "standard_errors": {}, "definitions": {"valence_offset_eV": "The film's valence edge less the substrate's.", "conduction_offset_eV": "The film's conduction edge less the substrate's.", "work_of_separation_J_per_m2": "The energy to part the interface into two relaxed slabs, with the film still strained.", "shortest_distance_across_A": "The shortest distance between an atom of the substrate and one of the film.", "interface_dipole_eV": "How far joining raises the film's levels against the substrate's, from where a common vacuum level puts them."}, "search": ["the learned potential PET-MAD, with D3's dispersion, relaxed 32 placings, and has a work of separation of 1.02 J/m² for this one", "SrO ends, before relaxing and in one cell of its face, in SrO, SrO at 2.6 Å", "SrBi₂Ta₂O₉ ends, before relaxing and in one cell of its face, in O₂, Bi₂ at 1.3 Å, O₂ at 2.3 Å (the cut goes through a plane of O₄, and leaves it partly filled, with O₂)"], "other_endings": [], "bonding": "shortest distance across 2.16 Å (Bi–O, the film's atom first); contacts within 1.17 times their covalent radii and 0.7 Å of both atoms' shortest: Bi–O 3.0 per nm² at 2.16–2.39 Å, O–Sr 7.5 per nm² at 2.47–2.82 Å", "structure": {"cell_A": [[3.641, 7.282, 0.0], [-7.282, 3.641, 0.0], [0.0, 0.0, 56.0]], "symbols": "Sr O Sr O Sr O Sr O Sr O Sr O Sr O Sr O Sr O Sr O Sr O Sr O Sr O Sr O Sr O Sr O Sr O Sr O Sr O Sr O Sr O Sr O Sr O Sr O Sr O Sr O Sr O Sr O Sr O Sr O Sr O Sr O Sr O Sr O Sr O O O Bi Bi O O Ta Ta O O O O Sr Sr O O O O O O Ta Ta O O Bi Bi O O O O Bi Bi O O Ta Ta O O O O Sr Sr O O O O Ta Ta O O O O Bi Bi O O O O Bi Bi O O Ta Ta O O O O Sr Sr O O O O O O Ta Ta O O Bi Bi O O O O Bi Bi O O Ta Ta O O O O Sr Sr O O O O Ta Ta O O O O Bi Bi O O", "substrate_atoms": 70, "positions_from_the_learned_potential_A": [[-3.64, 3.64, 7.09], [-1.82, 5.46, 7.16], [-1.82, 5.46, 9.64], [-3.64, 3.64, 9.64], [-3.64, 3.64, 12.22], [-1.82, 5.46, 12.22], [-1.82, 5.46, 14.79], [-3.64, 3.64, 14.79], [-3.64, 3.64, 17.37], [-1.82, 5.46, 17.37], [-1.84, 5.47, 19.93], [-3.66, 3.66, 19.93], [-3.69, 3.56, 22.53], [-1.92, 5.39, 22.35], [-3.64, 7.28, 7.09], [-1.82, 9.1, 7.16], [-1.82, 9.1, 9.64], [-3.64, 7.28, 9.64], [-3.64, 7.28, 12.22], [-1.82, 9.1, 12.22], [-1.82, 9.1, 14.79], [-3.64, 7.28, 14.79], [-3.64, 7.28, 17.37], [-1.82, 9.1, 17.37], [-1.81, 9.07, 19.87], [-3.69, 7.28, 19.93], [-3.44, 7.25, 22.66], [-1.8, 9.07, 22.18], [3.64, 7.28, 7.09], [-5.46, 5.46, 7.16], [-5.46, 5.46, 9.64], [-0.0, 0.0, 9.64], [0.0, 0.0, 12.22], [-5.46, 5.46, 12.22], [-5.46, 5.46, 14.79], [0.0, 0.0, 14.79], [0.0, 0.0, 17.37], [-5.46, 5.46, 17.37], [-5.44, 5.5, 19.97], [-0.0, 0.02, 19.95], [-7.13, 3.62, 22.43], [-5.55, 5.58, 22.68], [-0.0, 3.64, 7.09], [1.82, 5.46, 7.16], [1.82, 5.46, 9.64], [-0.0, 3.64, 9.64], [-0.0, 3.64, 12.22], [1.82, 5.46, 12.22], [1.82, 5.46, 14.79], [-0.0, 3.64, 14.79], [-0.0, 3.64, 17.37], [1.82, 5.46, 17.37], [1.84, 5.46, 19.96], [0.03, 3.66, 19.99], [-0.19, 3.68, 22.54], [2.06, 5.56, 22.83], [-0.0, 7.28, 7.09], [-1.82, 1.82, 7.16], [-1.82, 1.82, 9.64], [-0.0, 7.28, 9.64], [-0.0, 7.28, 12.22], [-1.82, 1.82, 12.22], [-1.82, 1.82, 14.79], [-0.0, 7.28, 14.79], [-0.0, 7.28, 17.37], [-1.82, 1.82, 17.37], [-1.84, 1.81, 19.96], [0.05, 7.23, 19.93], [-0.07, 7.32, 22.63], [-1.83, 1.8, 22.46], [-1.93, 1.69, 48.91], [-3.29, 4.27, 48.91], [-3.65, 8.86, 47.78], [-4.39, 5.58, 47.78], [-0.8, 0.42, 46.55], [2.04, 4.4, 46.55], [-0.36, 0.77, 44.75], [1.48, 4.42, 44.75], [-5.76, 3.33, 44.79], [0.62, 2.42, 44.79], [-2.06, 1.59, 44.34], [-3.11, 4.27, 44.35], [-4.91, 5.32, 42.75], [-1.24, 3.51, 42.75], [1.33, 4.11, 42.75], [-0.05, 0.6, 42.75], [-3.13, 4.29, 41.07], [-2.06, 1.6, 41.07], [0.65, 2.42, 40.74], [-5.79, 3.29, 40.72], [1.47, 4.42, 40.73], [-0.35, 0.78, 40.73], [1.87, 4.26, 38.91], [-0.57, 0.42, 38.9], [-4.81, 5.81, 37.94], [-3.37, 9.33, 37.93], [0.66, 2.73, 36.78], [-5.93, 3.58, 36.78], [-3.2, 4.49, 36.69], [-2.07, 1.83, 36.69], [-4.28, 2.95, 35.55], [-0.26, 1.26, 35.53], [-5.12, 4.96, 34.57], [-0.87, 3.34, 34.57], [-4.9, 5.33, 32.74], [-1.26, 3.51, 32.75], [-3.06, 4.2, 32.75], [-2.08, 1.5, 32.73], [0.67, 2.51, 32.39], [-5.86, 3.38, 32.4], [-0.36, 0.77, 30.73], [1.49, 4.42, 30.73], [-1.4, 3.2, 30.73], [-4.61, 5.15, 30.73], [-5.82, 3.34, 29.07], [0.66, 2.47, 29.0], [-1.24, 3.5, 28.67], [-4.87, 5.32, 28.71], [-2.13, 1.5, 28.7], [-3.03, 4.25, 28.78], [-1.0, 3.62, 26.85], [-4.95, 4.96, 26.87], [-5.96, 5.52, 25.04], [-0.94, 9.44, 26.0], [-5.3, 3.52, 24.54], [-4.56, 7.13, 24.96], [-3.75, 7.15, 48.91], [2.18, 6.09, 48.91], [-1.83, 3.4, 47.78], [1.07, 7.4, 47.78], [-2.62, 5.89, 46.55], [-3.42, 2.58, 46.55], [-2.18, 6.23, 44.75], [-3.98, 2.6, 44.75], [-0.3, 5.15, 44.79], [-1.2, 7.88, 44.79], [-3.88, 7.05, 44.34], [2.35, 6.1, 44.35], [0.55, 7.14, 42.75], [-3.06, 8.97, 42.75], [-4.13, 2.29, 42.75], [-1.88, 6.06, 42.75], [2.33, 6.11, 41.07], [-3.88, 7.06, 41.07], [-1.17, 7.88, 40.74], [-0.33, 5.11, 40.72], [-3.99, 2.6, 40.73], [-2.17, 6.24, 40.73], [-3.59, 2.44, 38.91], [-2.39, 5.88, 38.9], [0.65, 7.63, 37.94], [-1.55, 3.87, 37.93], [-1.16, 8.19, 36.78], [-0.47, 5.4, 36.78], [2.26, 6.31, 36.69], [-3.89, 7.29, 36.69], [1.18, 4.77, 35.55], [-2.08, 6.72, 35.53], [0.34, 6.78, 34.57], [-2.69, 8.8, 34.57], [0.56, 7.15, 32.74], [-3.08, 8.97, 32.75], [2.4, 6.02, 32.75], [-3.9, 6.96, 32.73], [-1.15, 7.97, 32.39], [-0.4, 5.2, 32.4], [-2.18, 6.23, 30.73], [-3.97, 2.6, 30.73], [-3.22, 8.66, 30.73], [0.86, 6.97, 30.73], [-0.38, 5.19, 29.11], [-1.17, 7.95, 28.99], [-3.11, 8.97, 28.74], [0.58, 7.12, 28.75], [-3.92, 6.99, 28.74], [2.42, 6.06, 28.76], [-2.8, 9.0, 26.84], [0.34, 6.67, 26.9], [-1.37, 5.81, 25.95], [2.08, 5.48, 24.99], [0.06, 5.04, 24.62], [-1.18, 7.73, 24.79]], "relaxed_positions_A": [[-3.64, 3.64, 7.09], [-1.82, 5.46, 7.16], [-1.82, 5.46, 9.64], [-3.64, 3.64, 9.64], [-3.64, 3.64, 12.22], [-1.82, 5.46, 12.22], [-1.82, 5.46, 14.79], [-3.64, 3.64, 14.79], [-3.64, 3.64, 17.37], [-1.82, 5.46, 17.37], [-1.83, 5.47, 19.93], [-3.66, 3.66, 19.94], [-3.68, 3.57, 22.53], [-1.91, 5.4, 22.36], [-3.64, 7.28, 7.09], [-1.82, 9.1, 7.16], [-1.82, 9.1, 9.64], [-3.64, 7.28, 9.64], [-3.64, 7.28, 12.22], [-1.82, 9.1, 12.22], [-1.82, 9.1, 14.79], [-3.64, 7.28, 14.79], [-3.64, 7.28, 17.37], [-1.82, 9.1, 17.37], [-1.8, 9.07, 19.86], [-3.69, 7.28, 19.94], [-3.45, 7.25, 22.65], [-1.81, 9.08, 22.17], [3.64, 7.28, 7.09], [-5.46, 5.46, 7.16], [-5.46, 5.46, 9.64], [-0.0, 0.0, 9.64], [0.0, 0.0, 12.22], [-5.46, 5.46, 12.22], [-5.46, 5.46, 14.79], [0.0, 0.0, 14.79], [0.0, 0.0, 17.37], [-5.46, 5.46, 17.37], [-5.44, 5.49, 19.96], [0.0, 0.02, 19.95], [-7.12, 3.62, 22.43], [-5.54, 5.57, 22.68], [-0.0, 3.64, 7.09], [1.82, 5.46, 7.16], [1.82, 5.46, 9.64], [-0.0, 3.64, 9.64], [0.0, 3.64, 12.22], [1.82, 5.46, 12.22], [1.82, 5.46, 14.79], [0.0, 3.64, 14.79], [0.0, 3.64, 17.37], [1.82, 5.46, 17.37], [1.84, 5.46, 19.94], [0.03, 3.67, 19.99], [-0.18, 3.67, 22.53], [2.07, 5.56, 22.85], [-0.0, 7.28, 7.09], [-1.82, 1.82, 7.16], [-1.82, 1.82, 9.64], [-0.0, 7.28, 9.64], [0.0, 7.28, 12.22], [-1.82, 1.82, 12.22], [-1.82, 1.82, 14.79], [0.0, 7.28, 14.79], [0.0, 7.28, 17.37], [-1.82, 1.82, 17.37], [-1.84, 1.81, 19.95], [0.05, 7.23, 19.95], [-0.05, 7.34, 22.61], [-1.82, 1.81, 22.43], [-1.95, 1.68, 48.93], [-3.31, 4.26, 48.92], [-3.67, 8.85, 47.79], [-4.41, 5.57, 47.79], [-0.82, 0.41, 46.56], [2.02, 4.39, 46.56], [-0.38, 0.76, 44.76], [1.46, 4.41, 44.76], [-5.78, 3.32, 44.8], [0.6, 2.41, 44.8], [-2.08, 1.58, 44.36], [-3.14, 4.27, 44.36], [-4.93, 5.31, 42.76], [-1.26, 3.5, 42.76], [1.31, 4.1, 42.76], [-0.08, 0.59, 42.76], [-3.15, 4.28, 41.08], [-2.08, 1.59, 41.08], [0.63, 2.41, 40.75], [-5.81, 3.28, 40.74], [1.45, 4.41, 40.74], [-0.37, 0.77, 40.74], [1.85, 4.25, 38.92], [-0.59, 0.41, 38.92], [-4.84, 5.8, 37.95], [-3.39, 9.32, 37.94], [0.64, 2.72, 36.79], [-5.95, 3.57, 36.79], [-3.22, 4.48, 36.7], [-2.09, 1.82, 36.7], [-4.31, 2.94, 35.56], [-0.28, 1.25, 35.54], [-5.14, 4.95, 34.58], [-0.89, 3.33, 34.58], [-4.92, 5.32, 32.75], [-1.28, 3.5, 32.76], [-3.08, 4.19, 32.76], [-2.1, 1.49, 32.74], [0.65, 2.5, 32.41], [-5.88, 3.37, 32.42], [-0.38, 0.76, 30.74], [1.47, 4.41, 30.74], [-1.42, 3.19, 30.74], [-4.63, 5.14, 30.74], [-5.85, 3.34, 29.08], [0.64, 2.47, 29.0], [-1.26, 3.48, 28.68], [-4.88, 5.3, 28.72], [-2.13, 1.49, 28.7], [-3.06, 4.24, 28.8], [-1.07, 3.64, 26.86], [-4.96, 4.96, 26.87], [-5.95, 5.51, 25.03], [-0.92, 9.43, 26.01], [-5.26, 3.52, 24.55], [-4.57, 7.12, 24.96], [-3.77, 7.14, 48.93], [2.15, 6.08, 48.92], [-1.85, 3.39, 47.79], [1.05, 7.39, 47.79], [-2.64, 5.88, 46.56], [-3.44, 2.57, 46.56], [-2.2, 6.22, 44.76], [-4.0, 2.59, 44.76], [-0.32, 5.14, 44.8], [-1.22, 7.87, 44.8], [-3.9, 7.04, 44.36], [2.33, 6.09, 44.36], [0.53, 7.13, 42.76], [-3.08, 8.96, 42.76], [-4.15, 2.28, 42.76], [-1.9, 6.05, 42.76], [2.31, 6.1, 41.08], [-3.9, 7.05, 41.08], [-1.19, 7.87, 40.75], [-0.35, 5.1, 40.74], [-4.01, 2.59, 40.74], [-2.19, 6.23, 40.74], [-3.61, 2.43, 38.92], [-2.41, 5.87, 38.92], [0.63, 7.62, 37.95], [-1.57, 3.86, 37.94], [-1.18, 8.18, 36.79], [-0.49, 5.39, 36.79], [2.24, 6.3, 36.7], [-3.91, 7.28, 36.7], [1.16, 4.76, 35.56], [-2.1, 6.71, 35.54], [0.32, 6.77, 34.58], [-2.71, 8.79, 34.58], [0.54, 7.14, 32.75], [-3.1, 8.96, 32.76], [2.38, 6.01, 32.76], [-3.92, 6.95, 32.74], [-1.17, 7.96, 32.41], [-0.42, 5.19, 32.42], [-2.2, 6.22, 30.74], [-3.99, 2.59, 30.74], [-3.24, 8.65, 30.74], [0.83, 6.96, 30.74], [-0.4, 5.18, 29.12], [-1.18, 7.95, 29.02], [-3.13, 8.96, 28.74], [0.55, 7.11, 28.76], [-3.94, 6.98, 28.75], [2.4, 6.05, 28.76], [-2.79, 8.98, 26.86], [0.28, 6.67, 26.92], [-1.39, 5.82, 25.9], [2.07, 5.47, 25.01], [0.06, 5.02, 24.63], [-1.16, 7.74, 24.78]], "largest_force_eV_per_A": 0.018}, "notes_on_the_results": {"warnings": ["In the slab of SrBi₂Ta₂O₉, the elements' potentials have shifted from the bulk's by amounts that differ by 0.47 eV, and their mean places its edges.", "SrBi₂Ta₂O₉'s bare levels, and so the dipole, are those of its partly filled plane, and may be far from a real surface's. So may the line-up, where the crystals hardly bond.", "The joined cell has rearranged, moving an atom of O in SrBi₂Ta₂O₉ by 2.2 Å, and another search could end elsewhere.", "In the joined cell, through much of the slab of SrBi₂Ta₂O₉, some distances between neighbours have changed by about 0.3 Å beyond any strain, so it may no longer have the structure that is named."]}, "run_times": ["structure search with the learned potential PET-MAD and D3 (182 atoms): 585 s on 16 vCPUs (Intel Xeon).", "r²SCAN+rVV10 potentials and edges of a bulk crystal in our DFT code, 2 runs (2 to 28 atoms): 6 to 16 s each on 16 vCPUs (AMD EPYC, Intel Xeon).", "HSE06 band edges of a bulk crystal in our DFT code (2 atoms): 6 s on 16 vCPUs (Intel Xeon).", "HSE06 band edges of a bulk crystal in our DFT code (28 atoms): 33 s on 60 vCPUs (AMD EPYC).", "r²SCAN+rVV10 relaxation of a slab in our DFT code, 3 runs (70 to 182 atoms): 30 to 450 s each on 16 vCPUs (AMD EPYC, Intel Xeon).", "r²SCAN+rVV10 single point of a slab in our DFT code (182 atoms): 301 s on 60 vCPUs (Intel Xeon).", "r²SCAN+rVV10 single point of a slab in our DFT code, 2 runs (70 to 112 atoms): 36 to 284 s each on 16 vCPUs (AMD EPYC, Intel Xeon)."]}